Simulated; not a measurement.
{"formula": "Rb6AsP", "space_group": "P-6m2", "property": "band gap", "method": {"name": "HSE06, without phonons or spin–orbit coupling, but for the values that name the coupling", "program": "dft", "known_error": "In our tests on 27 semiconductors to which it gave under 1 eV, HSE06 missed the measured gap by 0.2 eV on average."}, "structure": {"cell": {"a": 5.966, "c": 10.526}, "sites": [["Rb", "1a", 0, 0, 0], ["Rb", "1b", 0, 0, 0.5], ["Rb", "2h", "1/3", "2/3", 0.3337], ["Rb", "2i", "2/3", "1/3", 0.1706], ["As", "1c", "1/3", "2/3", 0], ["P", "1f", "2/3", "1/3", 0.5]], "relaxed_in": "r²SCAN+rVV10", "starting_structure": "a guess, made by putting other elements into another crystal's structure, and relaxing or resizing it with learned potentials"}, "values": {"band_gap_eV": 0.44, "gap_type": "indirect", "valence_top_at": "M", "conduction_bottom_at": "Γ", "least_direct_gap_eV": 0.62, "least_direct_gap_at": "Γ", "band_gap_with_spin_orbit_eV": 0.44}, "ground_state": {"method": "r²SCAN+rVV10", "program": "dft", "energy_above_hull_meV_per_atom": 2, "band_gap_eV": 0.17, "magnetic_order": "none"}, "notes_on_the_results": {"notes": ["Spin–orbit coupling doesn't change the gap in r²SCAN on this structure, and so is taken not to change HSE06's."]}, "run_times": {"this_property": ["HSE06 single point with band energies, 2 runs (8 atoms, 75 k-points): 20 s (bands at 5 k-points) and 50 s (bands at 3 k-points) on 16 vCPUs.", "r²SCAN single point, 2 runs (8 atoms): 12 s (48 k-points) and 21 s (196 k-points) on 4 vCPUs (Intel Xeon).", "r²SCAN single point with band energies, 2 runs (8 atoms, 81 k-points): 15 s (bands at 18 k-points) and 34 s (bands at 57 k-points) on 4 vCPUs (Intel Xeon).", "r²SCAN+SOC single point with band energies (8 atoms, 75 k-points, with a search for the band edges over many further k-points): 20 s on 16 vCPUs (Intel Xeon).", "Together these used 29 vCPU-minutes.", "Of these, the runs added for a study of the band edges with spin–orbit coupling (methods run: r²SCAN, r²SCAN+SOC) used 11 vCPU-minutes.", "A calculation may also rest on runs that weren't added for it."]}}